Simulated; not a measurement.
{"formula": "Sr12Cu5In", "space_group": "Immm", "property": "orbital make-up of the electronic states", "method": {"name": "r²SCAN, with Löwdin's projections of the states", "program": "our DFT code", "known_error": "In our tests on 61 crystals, our DFT code and VASP agreed within 0.05 eV on a centre and 1 point on a share nine times in ten, but another choice of orbitals often changes a share by 10 to 60% of itself, and typically moves a centre by 0.1 eV, or by 0.3 for an early metal's d and 0.7 for a metal's p."}, "notes": ["Our DFT code projects the states on free atoms' orbitals, made orthogonal by Löwdin's method, and our own script averages over energy, so counts and shares are approximate.", "A shell's centre is the mean energy of the middle 80% of its filled states, over all its element's atoms, and its marks are the means around their 10% and 90% points. Its count includes its share of the bonds, so a formally empty shell has one too.", "Energies are from the Fermi level, and states are counted down to −12 eV, or −17 for In 5s and In 5p. A shell may have gaps between its marks, so its centre is a mean and needn't be a level. Weight in a distant band can pull a mark far out, and the centre too.", "Densities of states are of both spins, and are converged to about 5%, except beside narrow peaks and in dips. Those at the Fermi level are averaged over about 0.1 eV, so beside a steep edge they take in its tail.", "The rest of the states lies in shells that aren't named, such as most elements' outer s, or in no orbital, as between the atoms. Most metals' empty p shells aren't projected on, so their neighbours' counts and shares take in part of that weight.", "The empty d shell of Sr is projected on for the shares, and not for the counts.", "The d shell of Sr is wide enough to take in part of the neighbours' states, so its weight at the Fermi level can be too high.", "These states are calculated without spin–orbit coupling, which would split In 5p."], "caution": "The crystal's structure or ground state is in some doubt; see the notes after the results.", "structure": {"cell": {"a": 10.622, "b": 10.842, "c": 11.357}, "sites": [["Sr", "8l", 0, 0.1866, 0.22], ["Sr", "8m", 0.3031, 0, 0.3255], ["Sr", "8n", 0.2966, 0.1861, 0], ["Cu", "2a", 0, 0, 0], ["Cu", "4g", 0, 0.3857, 0], ["Cu", "4j", 0.5, 0, 0.1071], ["In", "2c", 0.5, 0.5, 0]], "relaxed_in": "r²SCAN", "starting_structure": "a guess, made by putting other elements into a known structure and scaling its cell"}, "values": {"filled_shells": {"Cu 3d": {"electrons_per_atom": 9.9, "centre_eV": -2.88, "lower_mark_eV": -3.3, "upper_mark_eV": -2.5}, "In 5s": {"electrons_per_atom": 1.7, "centre_eV": -4.82, "lower_mark_eV": -5.3, "upper_mark_eV": -2.5}, "In 5p": {"electrons_per_atom": 3.7, "centre_eV": -0.78, "lower_mark_eV": -1.8, "upper_mark_eV": -0.1}}, "states_at_the_fermi_level_per_eV_per_atom": 0.68, "mean_states_per_eV_per_atom_in_ranges_from_the_fermi_level": {"−1.5 to 0 eV": 0.55, "−0.3 to 0 eV": 0.85, "0 to 0.3 eV": 0.91, "0 to 1.5 eV": 0.91}, "shares_at_the_fermi_level_percent": {"Sr 4d": 64, "In 5p": 9, "Cu 3d": 1, "the rest": 25}, "states_at_the_fermi_level_per_eV_per_atom_of_its_element": {"Sr 4d": 0.66, "Cu 3d": 0.035, "In 5s": 0.004, "In 5p": 1.15}}, "ground_state": {"method": "r²SCAN", "program": "our DFT code", "energy_above_hull_meV_per_atom": 77, "magnetic_order": "none"}, "notes_on_the_results": {"notes": ["Within 1.5 eV of the Fermi level the density of states, per eV and atom and averaged over about 0.1 eV, is highest (1.20) at +0.50 eV. Within 1.5 eV of the Fermi level it is lowest (0.29) at −1.30 eV.", "The remaining notes are on the crystal's structure and ground state.", "The crystal's relaxation moved far from the starting structure."]}, "run_times": {"this_property": ["Our DFT code, r²SCAN single point with density of states, 2 runs (18 atoms, 5×5×5 k-mesh, 9×9×9 k-mesh for the density of states): 94 s to 1.9 min each on 16 vCPUs.", "Of these, the runs added for the analysis of the shells (methods run: r²SCAN) used 30 vCPU-minutes.", "Of these, the runs added for the analysis of the Fermi level (methods run: r²SCAN) used 25 vCPU-minutes.", "A calculation may also rest on runs that weren't added for it."]}}